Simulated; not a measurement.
{"material": "Fd-3m YRh₂(110) on F-43m TiCoSb(110)", "family": "metals on semiconductors and insulators", "design": {"substrate": "TiCoSb", "film": "YRh2", "fit": 1}, "method": "One abrupt interface between two stoichiometric slabs in vacuum, at 0 K, with the film strained to the substrate. Indices are on the axes of each space group's standard setting. Each crystal was relaxed beforehand in r²SCAN+rVV10 in VASP. The learned potential PET-MAD ranked its faces and endings, and with D3 chose the arrangement, and but for magnetic metals and some other magnets set the film's thinning and inner displacements and each slab's far face, which DFT holds as they are. r²SCAN+rVV10 in our DFT code (PAW, 480 eV, dipole correction) relaxed up to 6 Å on each side of the interface, and the same atoms of each slab alone, for up to three pairs of endings. The values are those of the pair with the highest work of separation less the cost of its two cuts, which is the potential's less what the bare slabs gain in DFT. Band edges are those of the unstrained bulk crystals in HSE06, plus any spin–orbit shift from r²SCAN in VASP, lined up by the atoms' potentials in each slab's middle, and followed to the interface along any field there.", "check_against_measurements": {"summary": "The barriers were compared with published measurements on 249 pairs, whatever face was measured and with a pair's two barriers related by its measured gap, and were 0.45 eV off for electrons and 0.53 for holes (root mean square), with the largest misses on wide gaps. Their differences between two substrates under one metal beat predicting none, though for electrons only narrowly without the gaps of over 5 eV, but those between two metals on one substrate didn't: they were 0.44 eV off against 0.38, though 70% of those measured at 0.2 eV or more had the right sign. The works were compared with those of 62 pairs, mostly from liquid drops on ceramics or glass and then raised by 28% (the median by which the solid metals' calculated surface energies exceed their liquids' measured surface tensions), and were 0.76 J/m² too high on average, most of all on nitrides, SiC and diamond, and their differences were worse than predicting none (1.04 against 0.54 J/m²). The dipole is unchecked. Where two metals' barriers were calculated to differ by 0.65 eV or more, the measured difference was typically a third of that, so a ranking of metals is the calculation's, and may not hold in real contacts. The 25 electron barriers that were calculated at 0.6 eV or less, with 1.5 eV or more for holes, were 0.5 eV too low on average. About a fifth of the library was added after this comparison: most of its magnets, ordered alloys and semimetals, every crystal of over 24 atoms, and those with Pr, Nd or a noble gas. Eleven electron barriers with those metals, seven of them Cr's, were then 0.77 eV off, or 0.43 without Cr on BN, which was 2.2 eV too low. Three more were stopped unfinished.", "properties": {"electron barrier": {"bar": "missed, with an error in a change of substrate of 0.63 eV, against a bar of 0.40 and 1.31 for predicting no change", "least_change_taken_as_resolved": "0.65 eV"}, "hole barrier": {"bar": "missed, with an error in a change of substrate of 0.80 eV, against a bar of 0.40 and 1.71 for predicting no change", "least_change_taken_as_resolved": "0.8 eV"}}, "failed": {"a barrier's change between two metals on one substrate": "an error of 0.44 eV, against a bar of 0.40 and 0.38 for predicting no change", "work of separation": "an error in a change of 1.04 J/m², against a bar of 0.45 and 0.54 for predicting no change"}}, "known_limit": "Against measurements of liquid metals on crystals with a gap, this method's works of separation did worse than predicting no change. They are those of ideal, clean faces, and can be many times the measured ones, above all on diamond, SiC and nitrides. Our DFT code often warns that a k-mesh, which is shifted off Γ, lacks the crystal's symmetry. For 107 bulk crystals with that warning, the HSE06 gaps were within 0.1 eV of VASP's. Its effect on the slabs is untested.", "warnings": ["Nothing tests how far the two crystals would react in time, or whether this interface could be grown. Other faces, endings or oxygen contents can give very different values."], "caution": "Some of these results are doubtful; see the notes after them.", "substrate": {"formula": "TiCoSb", "space_group": "F-43m", "lattice_lengths_A": [5.84, 5.84, 5.84], "face": "(110)", "cells_in_the_ending": 1, "outer_planes_before_relaxing": "TiCoSb, TiCoSb at 2.1 Å", "on_the_relaxed_bare_face": "each element's outermost atom lies at a depth of 0.0 Å for Sb, 0.4 Å for Ti and 0.4 Å for Co", "hse06_gap_eV": 1.4, "r2scan_rvv10_gap_without_spin_orbit_coupling_eV": 1.21, "spin_orbit_coupling_included": true, "bare_ionisation_energy_eV": 4.84, "bare_electron_affinity_eV": 3.44}, "film": {"formula": "YRh2", "space_group": "Fd-3m", "lattice_lengths_A": [7.482, 7.482, 7.482], "face": "(110)", "cells_in_the_ending": 1, "outer_planes_before_relaxing": "Rh₂, Y₂Rh₂ at 1.3 Å, Rh₂ at 2.6 Å", "on_the_relaxed_bare_face": "each element's outermost atom lies at a depth of 0.0 Å for Rh and 1.1 Å for Y", "note": "The lattice lengths are the unstrained crystal's, and the bare levels the strained film's.", "bare_work_function_eV": 4.19}, "fit": "2 cells of YRh₂(110) on 3 of TiCoSb(110), with [001] along [1-1-2], in 72.3 Å² and 159 atoms; the film is strained by −4.4% and −4.4% in the plane and +4.5% along its normal", "values": {"electron_barrier_eV": 0.72, "hole_barrier_eV": 0.68, "work_of_separation_J_per_m2": 3.29, "shortest_distance_across_A": 2.35, "interface_dipole_eV": 0.03}, "standard_errors": {}, "definitions": {"electron_barrier_eV": "The substrate's conduction edge less the Fermi level.", "hole_barrier_eV": "The Fermi level less the substrate's valence edge.", "work_of_separation_J_per_m2": "The energy to part the interface into two relaxed slabs, with the film still strained.", "shortest_distance_across_A": "The shortest distance between an atom of the substrate and one of the film.", "interface_dipole_eV": "How far joining raises the film's levels against the substrate's, from where a common vacuum level puts them."}, "search": ["the learned potential PET-MAD, with D3's dispersion, relaxed 32 placings of 3 pairs of endings, and has a work of separation of 3.63 J/m² for this one", "TiCoSb ends, before relaxing and in one cell of its face, in TiCoSb, TiCoSb at 2.1 Å", "YRh₂ ends, before relaxing and in one cell of its face, in Rh₂, Y₂Rh₂ at 1.3 Å, Rh₂ at 2.6 Å"], "other_endings": ["in the same DFT with YRh₂ ending in Y₂Rh₂, Rh₂ at 1.3 Å, Y₂Rh₂ at 2.6 Å, which ranks 0.33 J/m² behind: electron barrier 0.62 eV, hole barrier 0.78 eV, dipole −0.27 eV and work of separation 2.97 J/m², with a bare work function of 3.78 eV for YRh₂ and Rh–Ti nearest across (its joined cell's furthest atom, of Ti, moved 0.42 Å; less sure, for states deep in a bare slab's gap)", "in the same DFT with YRh₂ ending in Rh, Y₂Rh₂ at 1.3 Å, Rh₂ at 2.6 Å (the cut goes through a plane of Rh₂, and leaves it partly filled, with Rh), which ranks 0.34 J/m² behind: electron barrier 0.71 eV, hole barrier 0.69 eV, dipole −0.09 eV and work of separation 2.90 J/m², with a bare work function of 4.06 eV for YRh₂ and Rh–Ti nearest across (its joined cell's furthest atom, of Rh, moved 0.75 Å; less sure, for states deep in a bare slab's gap)"], "bonding": "shortest distance across 2.35 Å (Rh–Co, the film's atom first); contacts within 1.17 times their covalent radii and 0.7 Å of both atoms' shortest: Rh–Co 8.3 per nm² at 2.35–2.80 Å, Rh–Ti 12.4 per nm² at 2.49–3.11 Å, Rh–Sb 12.4 per nm² at 2.58–3.27 Å, Y–Ti 2.8 per nm² at 3.09–3.31 Å, Y–Co 2.8 per nm² at 3.12–3.22 Å, Y–Sb 4.1 per nm² at 3.15–3.27 Å", "structure": {"cell_A": [[4.129, 5.84, 0.0], [-8.258, 5.84, 0.0], [0.0, 0.0, 48.0]], "symbols": "Ti Co Sb Ti Co Sb Ti Co Sb Ti Co Sb Ti Co Sb Ti Co Sb Ti Co Sb Ti Co Sb Ti Co Sb Ti Co Sb Ti Co Sb Ti Co Sb Ti Co Sb Ti Co Sb Ti Co Sb Ti Co Sb Ti Co Sb Ti Co Sb Ti Co Sb Ti Co Sb Ti Co Sb Ti Co Sb Ti Co Sb Ti Co Sb Ti Co Sb Ti Co Sb Ti Co Sb Ti Co Sb Ti Co Sb Ti Co Sb Ti Co Sb Ti Co Sb Ti Co Sb Y Y Rh Rh Rh Rh Y Y Rh Rh Rh Rh Y Y Rh Rh Rh Rh Y Y Rh Rh Rh Rh Y Y Rh Rh Rh Rh Y Y Rh Rh Rh Rh Y Y Rh Rh Rh Rh Y Y Rh Rh Rh Rh Y Y Rh Rh Rh Rh Y Y Rh Rh Rh Rh", "substrate_atoms": 99, "positions_from_the_learned_potential_A": [[-4.13, 5.75, 7.01], [-2.07, 10.14, 7.05], [-4.13, 8.65, 6.7], [-2.06, 8.76, 8.86], [-4.13, 7.25, 8.93], [-2.07, 5.84, 8.98], [-4.13, 5.83, 11.01], [-2.07, 10.21, 11.02], [-4.13, 8.75, 10.97], [-2.06, 8.76, 13.04], [-4.13, 7.3, 13.04], [-2.06, 5.84, 13.04], [-4.13, 5.84, 15.11], [-6.19, 4.38, 15.11], [-4.13, 8.76, 15.11], [-2.06, 8.76, 17.17], [-4.13, 7.3, 17.17], [-2.06, 5.84, 17.17], [-4.13, 5.84, 19.24], [-6.19, 4.38, 19.24], [-4.13, 8.76, 19.24], [-2.06, 8.76, 21.3], [-4.13, 7.3, 21.3], [-2.06, 5.84, 21.3], [-4.14, 5.84, 23.35], [-2.06, 10.21, 23.36], [-4.13, 8.76, 23.37], [-2.06, 8.76, 25.44], [-4.12, 7.29, 25.43], [-2.05, 5.87, 25.34], [-4.02, 5.89, 27.56], [-6.17, 4.37, 27.5], [-4.16, 8.72, 27.51], [-4.13, 11.59, 7.01], [2.06, 4.3, 7.05], [-0.0, 2.81, 6.7], [-6.19, 8.76, 8.86], [-0.0, 1.41, 8.93], [-6.2, 5.84, 8.98], [-4.13, 11.67, 11.01], [2.06, 4.37, 11.02], [-0.0, 2.91, 10.97], [2.06, 2.92, 13.04], [0.0, 1.46, 13.04], [-6.19, 5.84, 13.04], [0.0, 0.0, 15.11], [2.06, 4.38, 15.11], [0.0, 2.92, 15.11], [2.06, 2.92, 17.17], [0.0, 1.46, 17.17], [-6.19, 5.84, 17.17], [0.0, 0.0, 19.24], [2.06, 4.38, 19.24], [-0.0, 2.92, 19.24], [2.06, 2.92, 21.3], [0.0, 1.46, 21.3], [-6.19, 5.84, 21.3], [-4.13, 11.67, 23.37], [2.06, 4.37, 23.33], [-0.0, 2.91, 23.35], [-6.21, 8.73, 25.39], [-0.03, 1.42, 25.38], [-6.17, 5.82, 25.44], [-4.17, 11.6, 27.38], [2.0, 4.24, 27.31], [0.04, 2.78, 27.54], [-0.0, 5.75, 7.01], [-2.07, 4.3, 7.05], [-0.0, 8.65, 6.7], [-2.06, 2.92, 8.86], [-0.0, 7.25, 8.93], [2.06, 5.84, 8.98], [0.0, 5.83, 11.01], [-2.07, 4.37, 11.02], [-0.0, 8.75, 10.97], [-2.06, 2.92, 13.04], [0.0, 7.3, 13.04], [2.06, 5.84, 13.04], [-0.0, 5.84, 15.11], [-2.06, 4.38, 15.11], [-4.13, 2.92, 15.11], [-2.06, 2.92, 17.17], [0.0, 7.3, 17.17], [2.06, 5.84, 17.17], [-0.0, 5.84, 19.24], [-2.06, 4.38, 19.24], [-4.13, 2.92, 19.24], [-2.06, 2.92, 21.3], [0.0, 7.3, 21.3], [2.06, 5.84, 21.3], [0.01, 5.84, 23.33], [-2.06, 4.37, 23.33], [-4.13, 2.92, 23.36], [-2.02, 2.93, 25.39], [0.01, 7.31, 25.39], [2.0, 5.82, 25.39], [-0.11, 5.77, 27.61], [-2.0, 4.49, 27.34], [-4.06, 2.93, 27.41], [-4.53, 4.49, 41.26], [-3.69, 10.04, 41.24], [-6.17, 8.73, 41.3], [-4.12, 7.26, 41.29], [-6.16, 6.58, 39.96], [-2.08, 7.96, 39.96], [-4.62, 8.75, 38.5], [-3.62, 5.79, 38.5], [-2.04, 10.19, 38.65], [-4.11, 11.64, 38.64], [-2.04, 8.03, 37.2], [-6.2, 6.52, 37.2], [-4.62, 4.38, 35.82], [-3.62, 10.17, 35.82], [-6.18, 8.73, 35.82], [-4.12, 7.27, 35.81], [-6.18, 6.54, 34.43], [-2.06, 8.0, 34.43], [-4.59, 8.76, 33.06], [-3.65, 5.78, 33.02], [-2.06, 10.19, 32.89], [-8.22, 5.83, 33.07], [-2.18, 7.83, 31.62], [-6.08, 6.71, 31.65], [-4.65, 4.42, 30.27], [-3.64, 10.14, 30.3], [2.12, 3.18, 29.64], [-4.18, 7.27, 29.92], [-6.48, 6.5, 28.91], [-1.9, 8.04, 28.9], [-0.4, 1.57, 41.26], [0.43, 7.12, 41.24], [-2.04, 5.81, 41.3], [0.01, 4.34, 41.29], [-2.03, 3.66, 39.96], [2.05, 5.04, 39.96], [-0.49, 5.83, 38.5], [0.51, 2.87, 38.5], [2.09, 7.27, 38.65], [0.02, 8.72, 38.64], [2.09, 5.11, 37.2], [-2.07, 3.6, 37.2], [-0.49, 1.46, 35.82], [0.51, 7.25, 35.82], [-2.06, 5.81, 35.82], [0.01, 4.35, 35.81], [-2.06, 3.62, 34.43], [2.07, 5.08, 34.43], [-0.52, 5.81, 33.13], [0.54, 2.92, 33.19], [2.08, 7.27, 33.02], [-0.02, 8.71, 33.04], [2.09, 4.96, 31.71], [-2.04, 3.74, 31.73], [-0.31, 1.56, 30.58], [0.36, 7.23, 30.54], [-2.16, 5.63, 29.77], [0.02, 4.43, 30.29], [-2.06, 3.02, 29.17], [2.17, 5.83, 29.14]], "relaxed_positions_A": [[-4.13, 5.75, 7.01], [-2.07, 10.14, 7.05], [-4.13, 8.65, 6.7], [-2.06, 8.76, 8.86], [-4.13, 7.25, 8.93], [-2.07, 5.84, 8.98], [-4.13, 5.83, 11.01], [-2.07, 10.21, 11.02], [-4.13, 8.75, 10.97], [-2.06, 8.76, 13.04], [-4.13, 7.3, 13.04], [-2.06, 5.84, 13.04], [-4.13, 5.84, 15.11], [-6.19, 4.38, 15.11], [-4.13, 8.76, 15.11], [-2.06, 8.76, 17.17], [-4.13, 7.3, 17.17], [-2.06, 5.84, 17.17], [-4.13, 5.84, 19.24], [-6.19, 4.38, 19.24], [-4.13, 8.76, 19.24], [-2.06, 8.76, 21.3], [-4.13, 7.3, 21.3], [-2.06, 5.84, 21.3], [-4.14, 5.84, 23.36], [-2.06, 10.22, 23.37], [-4.12, 8.75, 23.38], [-2.05, 8.76, 25.46], [-4.12, 7.3, 25.47], [-2.06, 5.87, 25.36], [-4.04, 5.89, 27.56], [-6.15, 4.38, 27.5], [-4.15, 8.75, 27.52], [-4.13, 11.59, 7.01], [2.06, 4.3, 7.05], [-0.0, 2.81, 6.7], [-6.19, 8.76, 8.86], [-0.0, 1.41, 8.93], [-6.2, 5.84, 8.98], [-4.13, 11.67, 11.01], [2.06, 4.37, 11.02], [-0.0, 2.91, 10.97], [2.06, 2.92, 13.04], [0.0, 1.46, 13.04], [-6.19, 5.84, 13.04], [0.0, 0.0, 15.11], [2.06, 4.38, 15.11], [0.0, 2.92, 15.11], [2.06, 2.92, 17.17], [0.0, 1.46, 17.17], [-6.19, 5.84, 17.17], [0.0, 0.0, 19.24], [2.06, 4.38, 19.24], [0.0, 2.92, 19.24], [2.06, 2.92, 21.3], [0.0, 1.46, 21.3], [-6.19, 5.84, 21.3], [-4.13, 11.67, 23.37], [2.06, 4.38, 23.35], [0.0, 2.91, 23.35], [-6.22, 8.74, 25.42], [-0.02, 1.43, 25.41], [-6.17, 5.83, 25.44], [-4.15, 11.62, 27.42], [2.02, 4.26, 27.38], [0.03, 2.81, 27.55], [-0.0, 5.75, 7.01], [-2.07, 4.3, 7.05], [-0.0, 8.65, 6.7], [-2.06, 2.92, 8.86], [-0.0, 7.25, 8.93], [2.06, 5.84, 8.98], [0.0, 5.83, 11.01], [-2.07, 4.37, 11.02], [-0.0, 8.75, 10.97], [-2.06, 2.92, 13.04], [0.0, 7.3, 13.04], [2.06, 5.84, 13.04], [0.0, 5.84, 15.11], [-2.06, 4.38, 15.11], [-4.13, 2.92, 15.11], [-2.06, 2.92, 17.17], [0.0, 7.3, 17.17], [2.06, 5.84, 17.17], [0.0, 5.84, 19.24], [-2.06, 4.38, 19.24], [-4.13, 2.92, 19.24], [-2.06, 2.92, 21.3], [0.0, 7.3, 21.3], [2.06, 5.84, 21.3], [0.01, 5.84, 23.35], [-2.06, 4.37, 23.35], [-4.13, 2.92, 23.36], [-2.03, 2.93, 25.4], [-0.0, 7.3, 25.42], [2.01, 5.83, 25.43], [-0.16, 5.8, 27.61], [-2.01, 4.48, 27.38], [-4.06, 2.92, 27.44], [-4.53, 4.5, 41.32], [-3.7, 10.06, 41.31], [-6.17, 8.74, 41.36], [-4.12, 7.27, 41.35], [-6.16, 6.59, 40.03], [-2.08, 7.98, 40.02], [-4.62, 8.76, 38.56], [-3.62, 5.8, 38.57], [-2.04, 10.21, 38.71], [-4.12, 11.65, 38.7], [-2.04, 8.04, 37.26], [-6.2, 6.53, 37.26], [-4.62, 4.39, 35.88], [-3.63, 10.18, 35.88], [-6.19, 8.75, 35.88], [-4.12, 7.29, 35.88], [-6.19, 6.56, 34.49], [-2.06, 8.02, 34.49], [-4.59, 8.78, 33.07], [-3.66, 5.8, 33.04], [-2.05, 10.21, 32.98], [-8.23, 5.85, 33.12], [-2.15, 7.86, 31.7], [-6.1, 6.71, 31.72], [-4.66, 4.47, 30.23], [-3.61, 10.15, 30.29], [2.12, 3.21, 29.75], [-4.17, 7.33, 30.03], [-6.45, 6.56, 28.92], [-1.91, 8.01, 28.93], [-0.4, 1.58, 41.32], [0.43, 7.14, 41.31], [-2.05, 5.82, 41.36], [0.01, 4.35, 41.35], [-2.03, 3.67, 40.03], [2.05, 5.06, 40.02], [-0.49, 5.84, 38.56], [0.51, 2.88, 38.57], [2.09, 7.29, 38.71], [0.01, 8.73, 38.7], [2.08, 5.12, 37.26], [-2.07, 3.61, 37.26], [-0.49, 1.47, 35.88], [0.5, 7.26, 35.88], [-2.06, 5.83, 35.88], [0.01, 4.37, 35.88], [-2.06, 3.64, 34.49], [2.07, 5.1, 34.49], [-0.52, 5.82, 33.15], [0.54, 2.92, 33.19], [2.08, 7.29, 33.11], [-0.02, 8.74, 33.11], [2.1, 5.01, 31.81], [-2.06, 3.73, 31.82], [-0.31, 1.56, 30.54], [0.35, 7.25, 30.55], [-2.17, 5.66, 29.91], [0.01, 4.42, 30.39], [-2.07, 3.08, 29.27], [2.15, 5.81, 29.23]], "largest_force_eV_per_A": 0.027}, "notes_on_the_results": {"warnings": ["Alone, the slab of TiCoSb has states deep in its gap, as a face that isn't fully reconstructed does. Its bare levels, the dipole and the work may therefore be far from a real surface's, and so may the line-up where the crystals hardly bond."]}, "run_times": ["structure search with the learned potential PET-MAD and D3 (159 atoms): 317 s on 16 vCPUs (AMD EPYC).", "r²SCAN+rVV10 potentials and edges of a bulk crystal in our DFT code (3 atoms): 10 s on 16 vCPUs (Intel Xeon).", "HSE06 band edges of a bulk crystal in our DFT code (3 atoms): 9 s on 16 vCPUs (AMD EPYC).", "r²SCAN+rVV10 relaxation of a slab in our DFT code, 7 runs (60 to 159 atoms): 39 to 901 s each on 16 vCPUs (AMD EPYC, Intel Xeon).", "r²SCAN+rVV10 single point of a slab in our DFT code, 3 runs (159 atoms): 389 to 529 s each on 60 vCPUs (AMD EPYC).", "r²SCAN+rVV10 single point of a slab in our DFT code, 4 runs (60 to 99 atoms): 48 to 698 s each on 16 vCPUs (AMD EPYC, Intel Xeon)."]}